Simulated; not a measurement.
{"series": "On surfaces of GaF₃, a metal atom takes 2 PMe₃", "what_changes": "the face or the site", "about": "These values are gathered from the members' own records, and the series may have further members that aren't given here. A pair of members is compared in the methods that have both. The methods disagree on it if two put it in opposite orders, each by more than any stated margin, and it's otherwise too close to tell if one is within that margin. Signs are counted likewise. A percentage is null where the mean size is within the margin. Agreement between methods doesn't show that they're right.", "quantities": [{"quantity": "the energy to take up the last ligand, in eV", "methods_and_checks": ["A model of a step in thermal atomic layer etching. Materials and reagents are varied systematically, so this pair needn't be a known or workable etch. Each value is the energy of its equation's right side less the left, so a large positive one is a very unfavourable step. What isn't in square brackets is a gas. Each gas is the one written molecule, though some would condense or form dimers, as those of Al and Ga do strongly. Plane-wave PAW DFT, with no zero-point terms. Learned potentials proposed the structures, r²SCAN+rVV10 converged them, and any other method is a single point on those. RPBE has no dispersion term, so can put a state that dispersion binds, as it does a large adsorbed molecule, far too high. This sort of step hasn't been checked against measurements on surfaces. With two or more ligands on the atom, one search alone can miss a far lower form. "], "members": [{"member": "GaF₃(01-12) at its fivefold site", "note": "One of its states wasn't found as a sound minimum, though it may have one."}, {"member": "GaF₃(01-12) with one added GaF₃ unit", "note": "[Ga with 1 PMe₃] + PMe₃ → [Ga with 2 PMe₃]. With 2 PMe₃, the Ga atom has moved 2.1 Å from its site, and is already partly removed. PMe₃ is trimethylphosphine. By a learned potential, the surface with 2 PMe₃ on its Ga atom is metastable by about 1.6 eV.", "r²SCAN+rVV10": -1.57, "HSE06-D3(BJ)": -1.56, "rev-vdW-DF2": -1.42, "RPBE": -0.6, "ωB97M-V": -1.47}, {"member": "amorphous GaF₃", "note": "[Ga with 1 PMe₃] + PMe₃ → [Ga with 2 PMe₃]. PMe₃ is trimethylphosphine. Its own record lists a doubt.", "r²SCAN+rVV10": -1.87, "HSE06-D3(BJ)": -1.71, "rev-vdW-DF2": -1.63, "RPBE": -0.23, "ωB97M-V": -1.76}], "agreement": {"margin": 0.03, "all methods but RPBE": {"on_each_member's_sign": {"agree": 2, "disagree": 0}, "on_each_pair's_order": {"agree": 1, "disagree": 0}}, "all methods": {"on_each_member's_sign": {"agree": 2, "disagree": 0}, "on_each_pair's_order": {"agree": 0, "disagree": 1}}, "HSE06-D3(BJ) against r²SCAN+rVV10": {"on_each_member's_sign": {"agree": 2, "disagree": 0}, "on_each_pair's_order": {"agree": 1, "disagree": 0}, "mean_difference": 0.085, "mean_absolute_difference_as_percent_of_the_mean_size": 4.9, "mean_absolute_difference_in_changes_between_members_as_percent_of_their_mean_size": 50.0}, "rev-vdW-DF2 against r²SCAN+rVV10": {"on_each_member's_sign": {"agree": 2, "disagree": 0}, "on_each_pair's_order": {"agree": 1, "disagree": 0}, "mean_difference": 0.195, "mean_absolute_difference_as_percent_of_the_mean_size": 11.3, "mean_absolute_difference_in_changes_between_members_as_percent_of_their_mean_size": 30.0}, "ωB97M-V against r²SCAN+rVV10": {"on_each_member's_sign": {"agree": 2, "disagree": 0}, "on_each_pair's_order": {"agree": 1, "disagree": 0}, "mean_difference": 0.105, "mean_absolute_difference_as_percent_of_the_mean_size": 6.1, "mean_absolute_difference_in_changes_between_members_as_percent_of_their_mean_size": 3.3}, "RPBE against r²SCAN+rVV10": {"on_each_member's_sign": {"agree": 2, "disagree": 0}, "on_each_pair's_order": {"agree": 0, "disagree": 1}, "mean_difference": 1.31, "mean_absolute_difference_as_percent_of_the_mean_size": 75.9, "mean_absolute_difference_in_changes_between_members_as_percent_of_their_mean_size": 223.3}}}, {"quantity": "the energy for the atom to leave with its ligands, in eV", "methods_and_checks": ["A model of a step in thermal atomic layer etching. Materials and reagents are varied systematically, so this pair needn't be a known or workable etch. Each value is the energy of its equation's right side less the left, so a large positive one is a very unfavourable step. What isn't in square brackets is a gas. Each gas is the one written molecule, though some would condense or form dimers, as those of Al and Ga do strongly. Plane-wave PAW DFT, with no zero-point terms. Learned potentials proposed the structures, r²SCAN+rVV10 converged them, and any other method is a single point on those. RPBE has no dispersion term, so can put a state that dispersion binds, as it does a large adsorbed molecule, far too high. This sort of step hasn't been checked against measurements on surfaces. With two or more ligands on the atom, one search alone can miss a far lower form. "], "members": [{"member": "GaF₃(01-12) at its fivefold site", "note": "One of its states wasn't found as a sound minimum, though it may have one."}, {"member": "GaF₃(01-12) with one added GaF₃ unit", "note": "[Ga with 2 PMe₃] → [vacancy] + GaF₃(PMe₃)₂. With 2 PMe₃, the Ga atom has moved 2.1 Å from its site, and is already partly removed. By a learned potential, the surface with 2 PMe₃ on its Ga atom is metastable by about 1.6 eV.", "r²SCAN+rVV10": 3.99, "HSE06-D3(BJ)": 3.68, "rev-vdW-DF2": 3.32, "RPBE": 1.38, "ωB97M-V": 3.85}, {"member": "amorphous GaF₃", "note": "[Ga with 2 PMe₃] → [vacancy] + GaF₃(PMe₃)₂. In r²SCAN+rVV10 the vacancy can heal by 0.1 eV. Its own record lists a doubt.", "r²SCAN+rVV10": 4.26, "HSE06-D3(BJ)": 3.87, "rev-vdW-DF2": 3.53, "RPBE": 1.23, "ωB97M-V": 4.15}], "agreement": {"margin": 0.03, "all methods but RPBE": {"on_each_member's_sign": {"agree": 2, "disagree": 0}, "on_each_pair's_order": {"agree": 1, "disagree": 0}}, "all methods": {"on_each_member's_sign": {"agree": 2, "disagree": 0}, "on_each_pair's_order": {"agree": 0, "disagree": 1}}, "HSE06-D3(BJ) against r²SCAN+rVV10": {"on_each_member's_sign": {"agree": 2, "disagree": 0}, "on_each_pair's_order": {"agree": 1, "disagree": 0}, "mean_difference": -0.35, "mean_absolute_difference_as_percent_of_the_mean_size": 8.5, "mean_absolute_difference_in_changes_between_members_as_percent_of_their_mean_size": 29.6}, "rev-vdW-DF2 against r²SCAN+rVV10": {"on_each_member's_sign": {"agree": 2, "disagree": 0}, "on_each_pair's_order": {"agree": 1, "disagree": 0}, "mean_difference": -0.7, "mean_absolute_difference_as_percent_of_the_mean_size": 17.0, "mean_absolute_difference_in_changes_between_members_as_percent_of_their_mean_size": 22.2}, "ωB97M-V against r²SCAN+rVV10": {"on_each_member's_sign": {"agree": 2, "disagree": 0}, "on_each_pair's_order": {"agree": 1, "disagree": 0}, "mean_difference": -0.125, "mean_absolute_difference_as_percent_of_the_mean_size": 3.0, "mean_absolute_difference_in_changes_between_members_as_percent_of_their_mean_size": 11.1}, "RPBE against r²SCAN+rVV10": {"on_each_member's_sign": {"agree": 2, "disagree": 0}, "on_each_pair's_order": {"agree": 0, "disagree": 1}, "mean_difference": -2.82, "mean_absolute_difference_as_percent_of_the_mean_size": 68.4, "mean_absolute_difference_in_changes_between_members_as_percent_of_their_mean_size": 155.6}}}, {"quantity": "the energy of the whole removal from this site, in eV", "methods_and_checks": ["A model of a step in thermal atomic layer etching. Materials and reagents are varied systematically, so this pair needn't be a known or workable etch. Each value is the energy of its equation's right side less the left, so a large positive one is a very unfavourable step. What isn't in square brackets is a gas. Each gas is the one written molecule, though some would condense or form dimers, as those of Al and Ga do strongly. Plane-wave PAW DFT, with no zero-point terms. Learned potentials proposed the structures, r²SCAN+rVV10 converged them, and any other method is a single point on those. RPBE has no dispersion term, so can put a state that dispersion binds, as it does a large adsorbed molecule, far too high. This sort of step hasn't been checked against measurements on surfaces. With two or more ligands on the atom, one search alone can miss a far lower form. "], "members": [{"member": "GaF₃(01-12) at its fivefold site", "note": "[surface] + 2 PMe₃ → [vacancy] + GaF₃(PMe₃)₂. In r²SCAN+rVV10 the vacancy can heal by 1.1 eV.", "r²SCAN+rVV10": 2.12, "HSE06-D3(BJ)": 1.73, "rev-vdW-DF2": 1.41, "RPBE": 0.55, "ωB97M-V": 2.17}, {"member": "GaF₃(01-12) with one added GaF₃ unit", "note": "[surface] + 2 PMe₃ → [vacancy] + GaF₃(PMe₃)₂.", "r²SCAN+rVV10": 0.36, "HSE06-D3(BJ)": -0.02, "rev-vdW-DF2": -0.17, "RPBE": -0.79, "ωB97M-V": 0.42}, {"member": "amorphous GaF₃", "note": "[surface] + 2 PMe₃ → [vacancy] + GaF₃(PMe₃)₂. In r²SCAN+rVV10 the vacancy can heal by 0.1 eV. Its own record lists a doubt.", "r²SCAN+rVV10": 0.46, "HSE06-D3(BJ)": 0.27, "rev-vdW-DF2": 0.13, "RPBE": -0.05, "ωB97M-V": 0.6}], "agreement": {"margin": 0.03, "all methods but RPBE": {"on_each_member's_sign": {"agree": 2, "disagree": 1}, "on_each_pair's_order": {"agree": 3, "disagree": 0}}, "all methods": {"on_each_member's_sign": {"agree": 1, "disagree": 2}, "on_each_pair's_order": {"agree": 3, "disagree": 0}}, "HSE06-D3(BJ) against r²SCAN+rVV10": {"on_each_member's_sign": {"agree": 2, "disagree": 0, "too_close_to_tell": 1}, "on_each_pair's_order": {"agree": 3, "disagree": 0}, "mean_difference": -0.32, "mean_absolute_difference_as_percent_of_the_mean_size": 32.7, "mean_absolute_difference_in_changes_between_members_as_percent_of_their_mean_size": 11.4}, "rev-vdW-DF2 against r²SCAN+rVV10": {"on_each_member's_sign": {"agree": 2, "disagree": 1}, "on_each_pair's_order": {"agree": 3, "disagree": 0}, "mean_difference": -0.523, "mean_absolute_difference_as_percent_of_the_mean_size": 53.4, "mean_absolute_difference_in_changes_between_members_as_percent_of_their_mean_size": 21.6}, "ωB97M-V against r²SCAN+rVV10": {"on_each_member's_sign": {"agree": 3, "disagree": 0}, "on_each_pair's_order": {"agree": 3, "disagree": 0}, "mean_difference": 0.0833, "mean_absolute_difference_as_percent_of_the_mean_size": 8.5, "mean_absolute_difference_in_changes_between_members_as_percent_of_their_mean_size": 5.1}, "RPBE against r²SCAN+rVV10": {"on_each_member's_sign": {"agree": 1, "disagree": 2}, "on_each_pair's_order": {"agree": 3, "disagree": 0}, "mean_difference": -1.08, "mean_absolute_difference_as_percent_of_the_mean_size": 109.9, "mean_absolute_difference_in_changes_between_members_as_percent_of_their_mean_size": 60.2}}}]}